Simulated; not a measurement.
{"formula": "La5Ru3Zn2", "space_group": "I2_13", "property": "plasma frequency and Fermi velocity", "method": {"name": "r²SCAN", "program": "The DFT code and BoltzTraP2 26.3.1", "known_error": "In our tests on 28 metals, its plasma frequencies missed the measured ones by 13% in the median and were mostly too high, most of all in the magnets Fe and FeSn, at 1.7 and 2.6 times the measured."}, "notes": ["BoltzTraP2 interpolated the bands from 433 irreducible k-points. The sums over the Fermi surface are at 300 K, without spin–orbit coupling. The plasma frequency is Drude's, unscreened. All electrons are taken to have one mean free path λ, which isn't calculated. Correlations that make electrons heavier are left out."], "values": {"plasma_frequency_eV": 1.36, "rms_fermi_velocity_1e5_m_per_s": 2.0, "resistivity_times_mean_free_path_1e-16_ohm_m2": 58.0}, "structure": {"cell": {"a": 9.857}, "sites": [["La", "8a", 0.1091, 0.1091, 0.1091], ["La", "12b", 0.4398, 0, 0.25], ["Ru", "12b", 0.8743, 0, 0.25], ["Zn", "8a", 0.2922, 0.2922, 0.2922]], "relaxed_in": "r²SCAN", "starting_structure": "a guess, made by putting other elements into another crystal's structure, and relaxing or resizing it with learned potentials"}, "ground_state": {"method": "r²SCAN", "program": "dft", "energy_above_hull_meV_per_atom": 0, "magnetic_order": "none"}, "notes_on_the_results": {"notes": ["On their own k-mesh, these sums have 0.43 states per eV and atom at the Fermi level."]}, "run_times": {"this_property": ["r²SCAN single point with band energies, 9 runs (20 atoms, 5×5×5 k-mesh): from 15 s (bands at 18 k-points) to 2.3 min (bands at 320 k-points) on 16 vCPUs (AMD EPYC), summing to 13 min.", "BoltzTraP2, band interpolation and Boltzmann transport, 5 runs (20 atoms): from 2 s (8 bands, 18 irreducible k-points) to 4 s (9 bands, 433 irreducible k-points) on 4 vCPUs (AMD EPYC), summing to 16 s.", "Together these used 3.4 vCPU-hours."]}}